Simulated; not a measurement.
{"material": "R32 Ga₇Te₁₀(01-12) on P6₃mc CdBr₂(0001) [4H polytype]", "family": "junctions of semiconductors and insulators", "design": {"substrate": "CdBr2", "film": "Ga7Te10", "fit": 1}, "method": "One abrupt interface between two stoichiometric slabs in vacuum, at 0 K, with the film strained to the substrate. Indices are on the axes of each space group's standard setting. Each crystal was relaxed beforehand in r²SCAN+rVV10 in VASP. The learned potential PET-MAD ranked its faces and endings, and with D3 chose the arrangement, and but for magnetic metals and some other magnets set the film's thinning and inner displacements and each slab's far face, which DFT holds as they are. r²SCAN+rVV10 in our DFT code (PAW, 480 eV, dipole correction) relaxed up to 6 Å on each side of the interface, and the same atoms of each slab alone, for up to three pairs of endings. The values are those of the pair with the highest work of separation less the cost of its two cuts, which is the potential's less what the bare slabs gain in DFT. Band edges are those of the unstrained bulk crystals in HSE06, plus any spin–orbit shift from r²SCAN in VASP, lined up by the atoms' potentials in each slab's middle, and followed to the interface along any field there.", "check_against_measurements": {"summary": "The valence offsets were compared with published measurements on 103 pairs, whatever face was measured, and the conduction offsets on 40, many of them derived from measured gaps. They were 0.91 and 0.93 eV off (root mean square). Half of the valence offsets were within 0.38 eV, but 19 missed by over 1 eV, and the worst by 3.9 eV. Sorted afterwards, those with a face that is said to be made neutral by a partly filled plane, or with a warning of a field, did no better than predicting no change, and those with a gap of over 6 eV were about 1.2 eV off. The work and the dipole are unchecked. About a fifth of the library was added after this comparison: most of its magnets, ordered alloys and semimetals, every crystal of over 24 atoms, and those with Pr, Nd or a noble gas.", "properties": {"valence offset": {"bar": "missed, with a mean error in a change of 0.92 eV, against a bar of 0.35 and 1.76 for predicting no change", "least_change_taken_as_resolved": "0.95 eV"}, "conduction offset": {"bar": "missed, with a mean error in a change of 0.70 eV, against a bar of 0.35 and 1.42 for predicting no change", "least_change_taken_as_resolved": "0.95 eV"}}}, "warnings": ["Only those faces of Ga₇Te₁₀ that have small cells were tried, so it may have one of lower energy.", "Nothing tests how far the two crystals would react in time, or whether this interface could be grown. Other faces, endings or oxygen contents can give very different values."], "caution": "Some of these results are doubtful; see the notes after them.", "substrate": {"formula": "CdBr2", "space_group": "P6_3mc", "lattice_lengths_A": [3.99, 3.99, 12.612], "face": "(0001)", "cells_in_the_ending": 1, "outer_planes_before_relaxing": "Br, Cd at 1.6 Å", "on_the_relaxed_bare_face": "each element's outermost atom lies at a depth of 0.0 Å for Br and 1.6 Å for Cd", "hse06_gap_eV": 3.89, "r2scan_rvv10_gap_without_spin_orbit_coupling_eV": 3.42, "spin_orbit_coupling_included": true, "bare_ionisation_energy_eV": 7.82, "bare_electron_affinity_eV": 3.94}, "film": {"formula": "Ga7Te10", "space_group": "R32", "lattice_lengths_A": [14.383, 14.383, 17.891], "face": "(01-12)", "cells_in_the_ending": 1, "outer_planes_before_relaxing": "Te, Ga₂Te at 0.7 Å, GaTe at 1.1 Å, Te₂ at 1.6 Å (the cut goes through a plane of Te₂, and leaves it partly filled, with Te)", "on_the_relaxed_bare_face": "each element's outermost atom lies at a depth of 0.0 Å for Te and 1.3 Å for Ga", "note": "The lattice lengths are the unstrained crystal's, and the bare levels the strained film's.", "hse06_gap_eV": 1.49, "r2scan_rvv10_gap_without_spin_orbit_coupling_eV": 1.15, "spin_orbit_coupling_included": true, "bare_ionisation_energy_eV": 5.52, "bare_electron_affinity_eV": 4.03}, "fit": "1 cell of Ga₇Te₁₀(01-12) on 11 of CdBr₂(0001), with [01-1-1] along [5-4-10], in 151.7 Å² and 268 atoms; the film is strained by +4.7% and −1.5% in the plane and −0.8% along its normal", "values": {"valence_offset_eV": 2.84, "conduction_offset_eV": 0.44, "work_of_separation_J_per_m2": 0.07, "shortest_distance_across_A": 3.28, "interface_dipole_eV": 0.54, "alignment": "staggered (type II), with the lower conduction edge in CdBr₂ and the higher valence edge in Ga₇Te₁₀"}, "standard_errors": {}, "definitions": {"valence_offset_eV": "The film's valence edge less the substrate's.", "conduction_offset_eV": "The film's conduction edge less the substrate's.", "work_of_separation_J_per_m2": "The energy to part the interface into two relaxed slabs, with the film still strained.", "shortest_distance_across_A": "The shortest distance between an atom of the substrate and one of the film.", "interface_dipole_eV": "How far joining raises the film's levels against the substrate's, from where a common vacuum level puts them."}, "search": ["the learned potential PET-MAD, with D3's dispersion, relaxed 32 placings, and has a work of separation of 0.22 J/m² for this one", "CdBr₂ ends, before relaxing and in one cell of its face, in Br, Cd at 1.6 Å", "Ga₇Te₁₀ ends, before relaxing and in one cell of its face, in Te, Ga₂Te at 0.7 Å, GaTe at 1.1 Å, Te₂ at 1.6 Å (the cut goes through a plane of Te₂, and leaves it partly filled, with Te)", "this CdBr₂ is the 4H polytype, with four planes of anions to a repeat", "Ga₇Te₁₀ is chiral, and the search may have laid it in either hand"], "other_endings": [], "bonding": "shortest distance across 3.28 Å (Ga–Br, the film's atom first); contacts within 1.17 times their covalent radii and 0.7 Å of both atoms' shortest: none", "structure": {"cell_A": [[-1.995, 10.366, 0.0], [-13.965, -3.455, 0.0], [0.0, 0.0, 67.2]], "symbols": "Br Cd Br Br Cd Br Br Cd Br Br Cd Br Br Cd Br Br Cd Br Br Cd Br Br Cd Br Br Cd Br Br Cd Br Br Cd Br Br Cd Br Br Cd Br Br Cd Br Br Cd Br Br Cd Br Br Cd Br Br Cd Br Br Cd Br Br Cd Br Br Cd Br Br Cd Br Br Cd Br Br Cd Br Br Cd Br Br Cd Br Br Cd Br Br Cd Br Br Cd Br Br Cd Br Br Cd Br Br Cd Br Br Cd Br Br Cd Br Br Cd Br Br Cd Br Br Cd Br Br Cd Br Br Cd Br Br Cd Br Br Cd Br Br Cd Br Br Cd Br Br Cd Br Te Ga Ga Te Ga Te Te Te Te Ga Te Te Te Ga Te Ga Ga Ga Ga Te Ga Te Te Te Ga Te Te Te Te Ga Te Ga Ga Te Te Ga Ga Te Ga Te Te Te Te Ga Te Te Te Ga Te Ga Ga Ga Ga Te Ga Te Te Te Ga Te Te Te Te Ga Te Ga Ga Te Te Ga Ga Te Ga Te Te Te Te Ga Te Te Te Ga Te Ga Ga Ga Ga Te Ga Te Te Te Ga Te Te Te Te Ga Te Ga Ga Te Te Ga Ga Te Ga Te Te Te Te Ga Te Te Te Ga Te Ga Ga Ga Ga Te Ga Te Te Te Ga Te Te Te Te Ga Te Ga Ga Te", "substrate_atoms": 132, "positions_from_the_learned_potential_A": [[-11.97, 2.3, 7.46], [-9.97, 1.15, 9.03], [-11.97, -0.0, 10.59], [-9.97, 1.15, 13.73], [-11.97, 2.3, 15.3], [-11.97, 0.0, 16.87], [-11.97, 2.3, 20.04], [-9.97, 1.15, 21.61], [-11.97, 0.0, 23.18], [-9.87, 1.22, 26.4], [-11.92, 2.34, 27.87], [-11.93, 0.02, 29.44], [-13.96, 5.75, 7.46], [-11.97, 4.6, 9.03], [-13.96, 3.45, 10.59], [-11.97, 4.61, 13.73], [-13.96, 5.76, 15.3], [-13.96, 3.46, 16.87], [-13.96, 5.76, 20.04], [-11.97, 4.61, 21.61], [-13.96, 3.46, 23.18], [-11.9, 4.64, 26.32], [-13.93, 5.79, 27.79], [-13.92, 3.48, 29.39], [-7.98, 2.3, 7.46], [-5.98, 1.15, 9.03], [-7.98, -0.0, 10.59], [-5.98, 1.15, 13.73], [-7.98, 2.3, 15.3], [-7.98, 0.0, 16.87], [-7.98, 2.3, 20.04], [-5.98, 1.15, 21.61], [-7.98, 0.0, 23.18], [-6.0, 1.2, 26.4], [-7.92, 2.49, 27.92], [-7.92, 0.17, 29.64], [-9.97, 5.75, 7.46], [-7.98, 4.6, 9.03], [-9.97, 3.45, 10.59], [-7.98, 4.61, 13.73], [-9.97, 5.76, 15.3], [-9.97, 3.46, 16.87], [-9.97, 5.76, 20.04], [-7.98, 4.61, 21.61], [-9.97, 3.46, 23.18], [-7.94, 4.68, 26.3], [-9.92, 5.84, 27.82], [-9.94, 3.55, 29.5], [-9.97, -1.16, 7.46], [-9.97, 8.06, 9.03], [-11.97, 6.91, 10.59], [-9.97, 8.06, 13.73], [-9.97, -1.15, 15.3], [-11.97, 6.91, 16.87], [-9.97, -1.15, 20.04], [-9.97, 8.06, 21.61], [-11.97, 6.91, 23.18], [-9.93, 8.21, 26.35], [-10.05, -1.12, 27.77], [-11.89, 7.02, 29.36], [-3.99, 2.3, 7.46], [-1.99, 1.15, 9.03], [-3.99, -0.0, 10.59], [-2.0, 1.15, 13.73], [-3.99, 2.3, 15.3], [-3.99, 0.0, 16.87], [-3.99, 2.3, 20.04], [-2.0, 1.15, 21.61], [-3.99, 0.0, 23.18], [-1.99, 1.16, 26.29], [-3.94, 2.33, 27.86], [-3.94, -0.0, 29.43], [-5.98, 5.75, 7.46], [-3.99, 4.6, 9.03], [-5.98, 3.45, 10.59], [-3.99, 4.61, 13.73], [-5.98, 5.76, 15.3], [-5.98, 3.46, 16.87], [-5.98, 5.76, 20.04], [-3.99, 4.61, 21.61], [-5.98, 3.46, 23.18], [-3.96, 4.59, 26.27], [-5.89, 5.79, 27.81], [-5.91, 3.53, 29.5], [-5.98, -1.16, 7.46], [-5.98, 8.06, 9.03], [-7.98, 6.91, 10.59], [-5.98, 8.06, 13.73], [-5.98, -1.15, 15.3], [-7.98, 6.91, 16.87], [-5.98, -1.15, 20.04], [-5.98, 8.06, 21.61], [-7.98, 6.91, 23.18], [-5.88, 8.07, 26.23], [-5.82, -1.15, 27.76], [-7.88, 6.98, 29.36], [-13.96, -1.16, 7.46], [-11.97, -2.31, 9.03], [-2.0, 10.36, 10.59], [-11.97, -2.3, 13.73], [-13.96, -1.15, 15.3], [0.0, 0.0, 16.87], [-13.96, -1.15, 20.04], [-11.97, -2.3, 21.61], [0.0, 0.0, 23.18], [-11.98, -2.28, 26.25], [-13.95, -1.13, 27.8], [-13.92, -3.43, 29.38], [-1.99, 5.75, 7.46], [-13.96, 1.15, 9.03], [-2.0, 3.45, 10.59], [-13.96, 1.15, 13.73], [-2.0, 5.76, 15.3], [-2.0, 3.46, 16.87], [-2.0, 5.76, 20.04], [-13.96, 1.15, 21.61], [-2.0, 3.46, 23.18], [-13.88, 1.18, 26.29], [-1.95, 5.75, 27.75], [-1.94, 3.46, 29.38], [-3.99, 9.21, 7.46], [-1.99, 8.06, 9.03], [-3.99, 6.91, 10.59], [-2.0, 8.06, 13.73], [-3.99, 9.21, 15.3], [-3.99, 6.91, 16.87], [-3.99, 9.21, 20.04], [-2.0, 8.06, 21.61], [-3.99, 6.91, 23.18], [-1.92, 8.07, 26.26], [-3.91, 9.23, 27.78], [-3.89, 6.91, 29.36], [-6.96, 6.41, 59.74], [-1.48, 4.73, 59.21], [-6.7, -0.66, 59.35], [-12.85, 0.77, 59.3], [-11.37, 2.78, 58.48], [-2.79, 2.58, 58.96], [-8.9, 2.46, 58.87], [-9.6, -1.8, 58.63], [-2.37, 7.06, 59.36], [-4.72, 6.66, 58.3], [-5.18, 9.2, 57.69], [-8.24, 6.28, 57.28], [-13.17, -2.89, 57.21], [-9.06, 0.36, 57.25], [-12.37, 4.57, 56.92], [-12.99, -0.36, 56.8], [-10.89, 6.91, 56.74], [-2.91, 3.37, 56.51], [-7.32, 8.59, 56.24], [-5.0, 4.93, 56.25], [-1.36, -0.25, 55.99], [-6.57, 0.5, 56.45], [-14.73, 1.18, 55.54], [-10.9, 0.55, 55.37], [-11.15, 3.23, 54.89], [-8.57, 3.8, 54.82], [-3.04, 1.4, 54.74], [-2.6, 8.07, 54.43], [-11.0, 7.52, 54.19], [-4.63, 6.31, 53.96], [-6.8, 7.84, 53.77], [-1.08, 2.82, 53.58], [-8.88, 6.2, 53.58], [-12.78, 3.63, 52.95], [-12.96, -1.99, 52.96], [-8.27, 2.9, 52.35], [-2.34, 9.73, 52.36], [-5.68, 2.48, 52.09], [-4.4, 4.87, 51.95], [-9.63, 0.8, 51.75], [-1.87, 4.18, 51.46], [-2.72, -0.17, 51.21], [-8.85, 5.2, 51.1], [-11.45, 4.72, 51.03], [-12.19, 7.25, 50.52], [-15.32, 4.76, 50.39], [-6.23, -1.2, 49.99], [-1.89, 2.0, 49.89], [-5.26, 6.12, 49.75], [-5.97, 1.38, 49.64], [-3.85, 8.39, 49.42], [-9.84, 1.55, 49.32], [-14.37, 6.85, 49.03], [-11.98, 3.06, 48.99], [-10.37, 8.26, 48.81], [-13.6, -1.27, 48.67], [-7.73, 2.82, 48.28], [-3.88, 2.14, 48.14], [-4.14, 4.79, 47.7], [-1.57, 5.46, 47.62], [-10.0, -0.43, 47.53], [-9.56, 6.24, 47.22], [-3.99, 9.14, 46.98], [-11.59, 4.47, 46.75], [-13.76, 6.01, 46.56], [-8.04, 0.99, 46.37], [-1.88, 7.82, 46.37], [-5.77, 5.25, 45.75], [-5.96, -0.37, 45.75], [-1.27, 4.52, 45.14], [-9.3, 7.89, 45.15], [-12.64, 0.65, 44.88], [-11.36, 3.04, 44.74], [-2.63, 2.42, 44.55], [-8.83, 2.34, 44.25], [-9.68, -2.0, 44.0], [-1.85, 6.82, 43.89], [-4.45, 6.34, 43.82], [-5.18, 8.87, 43.31], [-8.32, 6.38, 43.18], [-13.19, -3.03, 42.78], [-8.85, 0.16, 42.68], [-12.22, 4.29, 42.54], [-12.93, -0.46, 42.44], [-10.82, 6.55, 42.22], [-2.83, 3.17, 42.11], [-7.36, 8.47, 41.82], [-4.98, 4.68, 41.78], [-3.37, 9.88, 41.6], [-6.59, 0.35, 41.46], [-14.69, 0.99, 41.07], [-10.85, 0.3, 40.93], [-11.1, 2.96, 40.49], [-8.53, 3.62, 40.41], [-3.0, 1.19, 40.32], [-2.56, 7.86, 40.01], [-10.96, 7.3, 39.77], [-4.58, 6.09, 39.55], [-6.76, 7.63, 39.35], [-1.03, 2.61, 39.17], [-8.84, 5.99, 39.16], [-12.73, 3.41, 38.54], [-12.92, -2.21, 38.54], [-8.23, 2.69, 37.93], [-2.3, 9.51, 37.94], [-5.64, 2.27, 37.67], [-4.36, 4.66, 37.53], [-9.59, 0.59, 37.34], [-1.83, 3.96, 37.04], [-2.71, -0.32, 36.85], [-8.79, 4.97, 36.65], [-11.36, 4.46, 36.66], [-12.12, 7.02, 36.2], [-15.3, 4.55, 35.95], [-6.29, -1.2, 35.19], [-1.8, 1.78, 35.48], [-5.2, 5.95, 35.29], [-5.93, 1.52, 35.14], [-3.86, 8.27, 35.09], [-9.75, 1.27, 34.84], [-14.33, 6.75, 34.75], [-11.99, 2.71, 34.66], [-10.54, 7.86, 34.27], [-13.55, -1.43, 34.19], [-7.77, 2.59, 33.55], [-3.77, 2.05, 33.64], [-3.42, 4.6, 33.99], [-1.36, 5.21, 32.68], [-10.05, -0.7, 33.01], [-9.49, 6.09, 32.67], [-3.97, 8.91, 32.61], [-11.54, 4.68, 33.08], [-13.7, 5.88, 32.27], [-7.73, 0.26, 32.17], [-1.74, 7.71, 32.67], [-5.56, -1.13, 32.51]], "relaxed_positions_A": [[-11.97, 2.3, 7.46], [-9.97, 1.15, 9.03], [-11.97, -0.0, 10.59], [-9.97, 1.15, 13.73], [-11.97, 2.3, 15.3], [-11.97, 0.0, 16.87], [-11.97, 2.3, 20.04], [-9.97, 1.15, 21.61], [-11.97, 0.0, 23.18], [-9.92, 1.18, 26.3], [-11.91, 2.31, 27.86], [-11.94, 0.0, 29.42], [-13.96, 5.75, 7.46], [-11.97, 4.6, 9.03], [-13.96, 3.45, 10.59], [-11.97, 4.61, 13.73], [-13.96, 5.76, 15.3], [-13.96, 3.46, 16.87], [-13.96, 5.76, 20.04], [-11.97, 4.61, 21.61], [-13.96, 3.46, 23.18], [-11.9, 4.62, 26.3], [-13.91, 5.78, 27.83], [-13.91, 3.46, 29.4], [-7.98, 2.3, 7.46], [-5.98, 1.15, 9.03], [-7.98, -0.0, 10.59], [-5.98, 1.15, 13.73], [-7.98, 2.3, 15.3], [-7.98, 0.0, 16.87], [-7.98, 2.3, 20.04], [-5.98, 1.15, 21.61], [-7.98, 0.0, 23.18], [-5.96, 1.18, 26.31], [-7.93, 2.35, 27.89], [-7.94, 0.03, 29.43], [-9.97, 5.75, 7.46], [-7.98, 4.6, 9.03], [-9.97, 3.45, 10.59], [-7.98, 4.61, 13.73], [-9.97, 5.76, 15.3], [-9.97, 3.46, 16.87], [-9.97, 5.76, 20.04], [-7.98, 4.61, 21.61], [-9.97, 3.46, 23.18], [-7.93, 4.62, 26.3], [-9.91, 5.78, 27.86], [-9.93, 3.47, 29.46], [-9.97, -1.16, 7.46], [-9.97, 8.06, 9.03], [-11.97, 6.91, 10.59], [-9.97, 8.06, 13.73], [-9.97, -1.15, 15.3], [-11.97, 6.91, 16.87], [-9.97, -1.15, 20.04], [-9.97, 8.06, 21.61], [-11.97, 6.91, 23.18], [-9.92, 8.1, 26.29], [-9.95, -1.12, 27.82], [-11.9, 6.96, 29.36], [-3.99, 2.3, 7.46], [-1.99, 1.15, 9.03], [-3.99, -0.0, 10.59], [-2.0, 1.15, 13.73], [-3.99, 2.3, 15.3], [-3.99, 0.0, 16.87], [-3.99, 2.3, 20.04], [-2.0, 1.15, 21.61], [-3.99, 0.0, 23.18], [-1.96, 1.15, 26.26], [-3.95, 2.31, 27.84], [-3.94, 0.0, 29.41], [-5.98, 5.75, 7.46], [-3.99, 4.6, 9.03], [-5.98, 3.45, 10.59], [-3.99, 4.61, 13.73], [-5.98, 5.76, 15.3], [-5.98, 3.46, 16.87], [-5.98, 5.76, 20.04], [-3.99, 4.61, 21.61], [-5.98, 3.46, 23.18], [-3.95, 4.6, 26.27], [-5.91, 5.77, 27.84], [-5.92, 3.47, 29.46], [-5.98, -1.16, 7.46], [-5.98, 8.06, 9.03], [-7.98, 6.91, 10.59], [-5.98, 8.06, 13.73], [-5.98, -1.15, 15.3], [-7.98, 6.91, 16.87], [-5.98, -1.15, 20.04], [-5.98, 8.06, 21.61], [-7.98, 6.91, 23.18], [-5.92, 8.07, 26.26], [-5.91, -1.14, 27.83], [-7.89, 6.94, 29.38], [-13.96, -1.16, 7.46], [-11.97, -2.31, 9.03], [-2.0, 10.36, 10.59], [-11.97, -2.3, 13.73], [-13.96, -1.15, 15.3], [0.0, 0.0, 16.87], [-13.96, -1.15, 20.04], [-11.97, -2.3, 21.61], [0.0, 0.0, 23.18], [-11.93, -2.29, 26.26], [-13.93, -1.15, 27.82], [-13.93, -3.44, 29.38], [-1.99, 5.75, 7.46], [-13.96, 1.15, 9.03], [-2.0, 3.45, 10.59], [-13.96, 1.15, 13.73], [-2.0, 5.76, 15.3], [-2.0, 3.46, 16.87], [-2.0, 5.76, 20.04], [-13.96, 1.15, 21.61], [-2.0, 3.46, 23.18], [-13.91, 1.17, 26.28], [-1.95, 5.75, 27.84], [-1.95, 3.42, 29.38], [-3.99, 9.21, 7.46], [-1.99, 8.06, 9.03], [-3.99, 6.91, 10.59], [-2.0, 8.06, 13.73], [-3.99, 9.21, 15.3], [-3.99, 6.91, 16.87], [-3.99, 9.21, 20.04], [-2.0, 8.06, 21.61], [-3.99, 6.91, 23.18], [-1.93, 8.06, 26.28], [-3.94, 9.22, 27.83], [-3.91, 6.9, 29.39], [-7.02, 6.52, 59.8], [-1.54, 4.83, 59.28], [-6.76, -0.56, 59.41], [-12.91, 0.88, 59.37], [-11.43, 2.88, 58.55], [-2.85, 2.68, 59.03], [-8.96, 2.57, 58.93], [-9.66, -1.7, 58.69], [-2.43, 7.17, 59.42], [-4.78, 6.76, 58.36], [-5.24, 9.3, 57.76], [-8.3, 6.39, 57.35], [-13.23, -2.79, 57.27], [-9.12, 0.47, 57.31], [-12.43, 4.68, 56.98], [-13.05, -0.25, 56.86], [-10.95, 7.01, 56.8], [-2.97, 3.48, 56.57], [-7.38, 8.69, 56.31], [-5.06, 5.04, 56.31], [-1.42, -0.15, 56.05], [-6.63, 0.6, 56.51], [-14.79, 1.28, 55.6], [-10.96, 0.65, 55.43], [-11.21, 3.33, 54.95], [-8.63, 3.91, 54.88], [-3.1, 1.51, 54.8], [-2.66, 8.18, 54.49], [-11.06, 7.62, 54.25], [-4.69, 6.41, 54.03], [-6.86, 7.94, 53.83], [-1.14, 2.92, 53.65], [-8.94, 6.3, 53.64], [-12.83, 3.73, 53.02], [-13.02, -1.89, 53.02], [-8.33, 3.01, 52.41], [-2.4, 9.83, 52.42], [-5.74, 2.58, 52.15], [-4.46, 4.98, 52.02], [-9.69, 0.91, 51.82], [-1.93, 4.28, 51.52], [-2.78, -0.06, 51.27], [-8.91, 5.31, 51.16], [-11.51, 4.82, 51.09], [-12.25, 7.35, 50.58], [-15.38, 4.86, 50.45], [-6.29, -1.1, 50.05], [-1.95, 2.1, 49.96], [-5.32, 6.22, 49.81], [-6.03, 1.48, 49.71], [-3.91, 8.49, 49.49], [-9.9, 1.66, 49.38], [-14.43, 6.95, 49.09], [-12.04, 3.17, 49.05], [-10.43, 8.37, 48.87], [-13.65, -1.17, 48.74], [-7.79, 2.93, 48.35], [-3.94, 2.24, 48.2], [-4.2, 4.9, 47.76], [-1.63, 5.56, 47.68], [-10.06, -0.33, 47.59], [-9.62, 6.34, 47.28], [-4.05, 9.24, 47.04], [-11.65, 4.58, 46.82], [-13.82, 6.11, 46.62], [-8.1, 1.09, 46.44], [-1.94, 7.92, 46.43], [-5.83, 5.35, 45.81], [-6.02, -0.27, 45.81], [-1.33, 4.63, 45.2], [-9.36, 7.99, 45.21], [-12.7, 0.75, 44.94], [-11.42, 3.14, 44.81], [-2.69, 2.53, 44.61], [-8.89, 2.44, 44.32], [-9.74, -1.9, 44.06], [-1.91, 6.93, 43.95], [-4.51, 6.44, 43.88], [-5.24, 8.97, 43.37], [-8.38, 6.48, 43.24], [-13.25, -2.93, 42.84], [-8.91, 0.27, 42.75], [-12.28, 4.39, 42.6], [-12.99, -0.35, 42.5], [-10.88, 6.66, 42.28], [-2.89, 3.28, 42.17], [-7.42, 8.57, 41.88], [-5.04, 4.79, 41.84], [-3.43, 9.99, 41.67], [-6.65, 0.45, 41.53], [-14.75, 1.09, 41.14], [-10.91, 0.4, 40.99], [-11.16, 3.06, 40.56], [-8.59, 3.72, 40.47], [-3.06, 1.29, 40.38], [-2.62, 7.96, 40.07], [-11.02, 7.41, 39.84], [-4.64, 6.2, 39.61], [-6.82, 7.73, 39.42], [-1.09, 2.71, 39.23], [-8.9, 6.09, 39.22], [-12.79, 3.52, 38.6], [-12.98, -2.11, 38.61], [-8.29, 2.79, 37.99], [-2.36, 9.61, 38.01], [-5.7, 2.37, 37.73], [-4.42, 4.76, 37.6], [-9.65, 0.69, 37.4], [-1.89, 4.06, 37.11], [-2.81, -0.24, 36.98], [-8.83, 5.07, 36.72], [-11.41, 4.52, 36.68], [-12.16, 7.04, 36.26], [-15.42, 4.58, 35.94], [-6.45, -1.12, 35.4], [-1.83, 1.79, 35.59], [-5.22, 5.89, 35.28], [-5.76, 1.49, 35.21], [-4.04, 8.31, 35.19], [-9.81, 1.36, 34.9], [-14.36, 6.78, 34.83], [-12.06, 2.78, 34.74], [-10.49, 7.76, 34.33], [-13.56, -1.37, 34.35], [-7.75, 2.65, 33.73], [-3.66, 2.09, 33.66], [-3.19, 4.58, 34.25], [-1.39, 5.26, 32.6], [-10.07, -0.66, 33.12], [-9.59, 5.99, 32.64], [-3.99, 8.97, 32.7], [-11.62, 4.54, 32.87], [-13.75, 5.95, 32.36], [-7.68, 0.25, 32.7], [-1.73, 7.76, 33.02], [-5.57, -1.14, 32.61]], "largest_force_eV_per_A": 0.067}, "notes_on_the_results": {"warnings": ["The slab of Ga₇Te₁₀ carries a field, by which its levels are put 0.17 eV higher at the interface than in its middle. The values are less sure for that.", "Alone, the slab of Ga₇Te₁₀ has states deep in its gap, as a face that isn't fully reconstructed does. Its bare levels, the dipole and the work may therefore be far from a real surface's, and so may the line-up where the crystals hardly bond.", "The joined cell has next to no gap in r²SCAN, so the offsets depend on how the states there are filled.", "The joined cell has rearranged, moving an atom of Te in Ga₇Te₁₀ by 1.4 Å, and another search could end elsewhere.", "Alone, the slab of Ga₇Te₁₀ has rearranged, moving an atom of Ga by 1.5 Å. Its bare levels are that slab's, and the work is measured against it."]}, "run_times": ["structure search with the learned potential PET-MAD and D3 (268 atoms): 815 s on 16 vCPUs (AMD EPYC).", "r²SCAN+rVV10 potentials and edges of a bulk crystal in our DFT code, 2 runs (6 to 34 atoms): 5 to 32 s each on 16 vCPUs (AMD EPYC, Intel Xeon).", "HSE06 band edges of a bulk crystal in our DFT code (6 atoms): 9 s on 16 vCPUs (AMD EPYC).", "HSE06 band edges of a bulk crystal in our DFT code (34 atoms): 57 s on 60 vCPUs (AMD EPYC).", "r²SCAN+rVV10 relaxation of a slab in our DFT code (268 atoms): 1,486 s on 60 vCPUs (Intel Xeon).", "r²SCAN+rVV10 single point of a slab in our DFT code (268 atoms): 276 s on 60 vCPUs (Intel Xeon).", "r²SCAN+rVV10 relaxation of a slab in our DFT code, 2 runs (132 to 136 atoms): 219 to 532 s each on 16 vCPUs (Intel Xeon).", "r²SCAN+rVV10 single point of a slab in our DFT code, 2 runs (132 to 136 atoms): 73 to 189 s each on 16 vCPUs (Intel Xeon)."]}